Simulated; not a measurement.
{"formula": "Ti5Mn4", "space_group": "P-3m1", "property": "orbital make-up of the electronic states", "method": {"name": "r²SCAN, with Löwdin's projections of the states", "program": "our DFT code", "known_error": "In our tests on 61 crystals, our DFT code and VASP agreed within 0.05 eV on a centre and 1 point on a share nine times in ten, but another choice of orbitals often changes a share by 10 to 60% of itself, and typically moves a centre by 0.1 eV, or by 0.3 for an early metal's d and 0.7 for a metal's p."}, "notes": ["Our DFT code projects the states on free atoms' orbitals, made orthogonal by Löwdin's method, and our own script averages over energy, so counts and shares are approximate.", "A shell's centre is the mean energy of the middle 80% of its filled states, over all its element's atoms, and its marks are the means around their 10% and 90% points. Its count includes its share of the bonds, so a formally empty shell has one too.", "Energies are from the Fermi level, and states are counted down to −12 eV, or −17 for Ti 3d. A shell may have gaps between its marks, so its centre is a mean and needn't be a level. Weight in a distant band can pull a mark far out, and the centre too.", "Densities of states are of both spins, and are converged to about 5%, except beside narrow peaks and in dips. Those at the Fermi level are averaged over about 0.1 eV, so beside a steep edge they take in its tail.", "The rest of the states lies in shells that aren't named, such as most elements' outer s, or in no orbital, as between the atoms. Most metals' empty p shells aren't projected on, so their neighbours' counts and shares take in part of that weight.", "The remaining notes are on the crystal's structure and ground state.", "r²SCAN can give a metal moments that are too large, or that the real one lacks, and can choose the wrong order.", "r²SCAN's large moments on Mn made several metals' volumes over 5% too large in our tests."], "caution": "The crystal's structure or ground state is in some doubt; see the notes after the results.", "values": {"filled_shells": {"Ti 3d": {"electrons_per_atom": 3.0, "centre_eV": -1.68, "lower_mark_eV": -3.3, "upper_mark_eV": -0.4}, "Mn 3d": {"electrons_per_atom": 5.8, "centre_eV": -2.19, "lower_mark_eV": -3.4, "upper_mark_eV": -0.7}}, "states_at_the_fermi_level_per_eV_per_atom": 0.83, "mean_states_per_eV_per_atom_in_ranges_from_the_fermi_level": {"−1.5 to 0 eV": 1.15, "−0.3 to 0 eV": 0.72, "0 to 0.3 eV": 0.81, "0 to 1.5 eV": 0.92}, "shares_at_the_fermi_level_percent": {"Ti 3d": 45, "Mn 3d": 38, "the rest": 17}, "states_at_the_fermi_level_per_eV_per_atom_of_its_element": {"Ti 3d": 0.67, "Mn 3d": 0.71}}, "structure": {"cell": {"a": 4.372, "c": 8.039}, "sites": [["Ti", "1a", 0, 0, 0], ["Ti", "2d", "1/3", "2/3", 0.1986], ["Ti", "2d", "1/3", "2/3", 0.5639], ["Mn", "2c", 0, 0, 0.3286], ["Mn", "2d", "1/3", "2/3", 0.8825]], "relaxed_in": "r²SCAN", "starting_structure": "a guess, made by putting other elements into another crystal's structure, and relaxing or resizing it with learned potentials"}, "ground_state": {"method": "r²SCAN", "program": "our DFT code", "energy_above_hull_meV_per_atom": 10, "magnetic_order": "ferrimagnetic", "kind_of_order_is_decided_in_this_method": false}, "notes_on_the_results": {"notes": ["Within 1.5 eV of the Fermi level the density of states, per eV and atom and averaged over about 0.1 eV, is highest (1.46) at −0.75 eV. Within 1.5 eV of the Fermi level it is lowest (0.68) at +0.80 eV.", "The remaining notes are on the crystal's structure and ground state.", "The magnetic order is undecided, since the lowest states are too close to rank with confidence."]}, "run_times": {"this_property": ["Our DFT code, r²SCAN single point with density of states (9 atoms, 405 k-points, 2,312-point k-mesh for the density of states, spin-polarised): 36 s on 16 vCPUs (AMD EPYC)."]}}